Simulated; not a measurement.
{"material": "amorphous Al₄₉Si₂₉Mg₁₇Ti₅ oxide", "family": "silicate, aluminate and oxynitride glasses", "design": {"Al": 49, "Mg": 17, "Sr": 0, "La": 0, "Y": 0, "Sc": 0, "Ta": 0, "Ti": 5, "nitrogen": 0}, "nominal_atomic_percent": {"Al": 18.96, "Si": 11.22, "Mg": 6.58, "Ti": 1.93, "O": 61.31}, "method": "One small cell of this glass, which a learned potential quenched from the melt. r²SCAN in the DFT code relaxed the atoms without spin, in a cell whose volume the potential had set, and HSE06 was run on the result. A gap lies between a cell's highest filled and lowest empty levels at Γ, so tail and defect states count. The formation energy is from the elements' crystals and O₂ and N₂ molecules, with no correction. The quench is many orders of magnitude faster than any real melt's, and the glass has no hydrogen or pores, so a deposited film may be denser or lighter. This composition may crystallise or unmix when it is really melted.", "check_against_measurements": "None of these values has been checked against measurements.", "atoms_in_the_cell": {"Al": 16, "Mg": 5, "O": 49, "Si": 9, "Ti": 1}, "shows_crystalline_order": false, "formation_energy_ev_per_atom": -3.038, "r2scan_gap_ev": 3.693, "hse06_gap_ev": 5.074, "relaxation": {"converged": true, "steps": 5, "energy_change_ev": -0.081, "largest_force_left_ev_per_angstrom": 0.046}, "structure_from_the_learned_potential": {"cubic_cell_side_angstrom": 10.062, "positions_angstrom": {"Al": [[7.118, 2.116, 8.529], [4.462, 1.561, 8.542], [9.786, 2.278, 1.024], [5.406, 1.398, 5.523], [6.614, 9.359, 1.498], [4.891, 4.799, 2.665], [9.144, 0.391, 8.749], [2.591, 6.328, 3.628], [6.833, 6.937, 3.315], [8.467, 0.814, 5.827], [3.2, 8.71, 9.771], [3.166, 2.451, 3.596], [6.485, 5.138, 8.445], [7.7, 1.575, 3.14], [9.121, 8.984, 3.393], [0.455, 7.623, 8.773]], "Mg": [[4.328, 4.528, 5.806], [4.243, 9.272, 2.861], [8.849, 3.866, 6.474], [1.99, 3.838, 8.214], [9.847, 5.959, 3.609]], "O": [[0.625, 9.23, 2.714], [7.442, 6.435, 9.135], [4.71, 9.928, 4.932], [8.986, 9.508, 5.009], [2.451, 9.631, 6.222], [6.486, 5.288, 2.943], [9.011, 8.631, 8.758], [6.716, 8.163, 7.401], [6.484, 7.307, 4.956], [3.824, 7.171, 9.421], [2.872, 9.128, 1.357], [4.317, 2.639, 4.93], [2.775, 0.824, 3.063], [4.316, 7.754, 6.432], [3.822, 5.138, 4.026], [0.46, 4.487, 7.098], [4.329, 3.04, 2.149], [5.638, 2.118, 9.779], [5.867, 8.13, 2.429], [1.33, 6.104, 4.887], [5.811, 5.628, 6.85], [1.577, 3.105, 3.932], [1.059, 1.135, 0.979], [2.836, 5.092, 6.891], [2.422, 4.9, 9.925], [7.061, 1.484, 4.809], [2.885, 2.146, 8.116], [0.223, 3.928, 0.792], [9.245, 4.358, 4.47], [7.971, 0.885, 7.518], [7.489, 3.744, 7.986], [4.035, 5.849, 1.585], [8.563, 1.648, 9.88], [3.891, 10.016, 8.837], [6.87, 2.579, 2.022], [3.166, 8.004, 4.062], [5.322, 0.533, 1.744], [1.384, 5.839, 2.322], [9.569, 2.164, 5.525], [6.828, 9.037, 9.896], [1.618, 8.918, 9.009], [0.37, 6.509, 0.008], [0.868, 7.037, 7.234], [0.469, 0.973, 7.918], [9.355, 2.236, 2.859], [5.05, 4.793, 9.397], [5.612, 1.766, 7.259], [7.955, 10.023, 2.44], [8.575, 7.329, 3.145]], "Si": [[1.055, 5.301, 0.79], [7.438, 8.003, 8.839], [3.605, 8.811, 5.437], [1.733, 0.08, 2.018], [1.376, 5.721, 6.486], [3.91, 5.715, 10.059], [0.003, 2.984, 4.188], [5.497, 2.105, 1.383], [5.858, 7.218, 6.39]], "Ti": [[2.105, 0.349, 7.836]]}}, "structure_relaxed_by_dft": {"cubic_cell_side_angstrom": 10.062, "positions_angstrom": {"Al": [[7.11, 2.124, 8.517], [4.457, 1.544, 8.562], [9.789, 2.283, 1.043], [5.405, 1.381, 5.523], [6.609, 9.346, 1.521], [4.895, 4.811, 2.677], [9.151, 0.393, 8.75], [2.576, 6.317, 3.63], [6.825, 6.933, 3.323], [8.494, 0.806, 5.828], [3.202, 8.688, 9.763], [3.158, 2.455, 3.609], [6.478, 5.151, 8.437], [7.705, 1.568, 3.149], [9.126, 8.969, 3.411], [0.459, 7.628, 8.756]], "Mg": [[4.328, 4.554, 5.808], [4.233, 9.267, 2.862], [8.857, 3.888, 6.46], [1.998, 3.839, 8.173], [9.836, 5.953, 3.589]], "O": [[0.626, 9.231, 2.727], [7.427, 6.446, 9.137], [4.714, 9.914, 4.917], [9.0, 9.492, 5.027], [2.455, 9.661, 6.204], [6.484, 5.279, 2.992], [9.006, 8.639, 8.761], [6.689, 8.196, 7.412], [6.476, 7.334, 4.961], [3.83, 7.152, 9.404], [2.86, 9.118, 1.348], [4.321, 2.636, 4.945], [2.772, 0.832, 3.056], [4.3, 7.76, 6.436], [3.801, 5.122, 4.022], [0.459, 4.511, 7.095], [4.346, 3.045, 2.161], [5.638, 2.117, 9.795], [5.848, 8.111, 2.424], [1.311, 6.099, 4.88], [5.817, 5.657, 6.849], [1.574, 3.115, 3.934], [1.044, 1.122, 0.978], [2.838, 5.104, 6.88], [2.429, 4.885, 9.91], [7.068, 1.477, 4.823], [2.891, 2.13, 8.094], [0.223, 3.929, 0.79], [9.242, 4.357, 4.468], [7.978, 0.894, 7.522], [7.479, 3.75, 7.969], [4.064, 5.848, 1.573], [8.579, 1.659, 9.868], [3.873, 10.011, 8.845], [6.883, 2.582, 2.027], [3.175, 7.994, 4.063], [5.323, 0.534, 1.763], [1.39, 5.826, 2.312], [9.575, 2.173, 5.537], [6.825, 9.051, 9.911], [1.626, 8.926, 8.993], [0.389, 6.514, 10.056], [0.879, 7.053, 7.218], [0.474, 0.948, 7.901], [9.359, 2.223, 2.875], [5.047, 4.773, 9.373], [5.611, 1.75, 7.275], [7.945, 10.014, 2.465], [8.564, 7.324, 3.132]], "Si": [[1.071, 5.303, 0.777], [7.421, 8.016, 8.841], [3.604, 8.811, 5.432], [1.73, 0.072, 2.02], [1.382, 5.731, 6.479], [3.914, 5.698, 10.05], [0.004, 2.991, 4.2], [5.506, 2.101, 1.407], [5.848, 7.246, 6.389]], "Ti": [[2.11, 0.338, 7.827]]}}, "run_times": ["a learned potential's quench at 7 K/ps in LAMMPS, 4 melts to a run, 4 runs (400 to 401 atoms): 4,846 to 5,487 s each on 4 vCPUs (AMD EPYC).", "a learned potential's quench of 6 small cells in LAMMPS (83 atoms): 226 s on 4 vCPUs (AMD EPYC).", "r²SCAN relaxation, 6 runs (78 to 83 atoms): 17 to 71 s each on 16 vCPUs (AMD EPYC, Intel Xeon).", "r²SCAN single point, 6 runs (78 to 83 atoms): 6 to 22 s each on 16 vCPUs (AMD EPYC, Intel Xeon).", "HSE06 single point, 6 runs (78 to 83 atoms): 13 to 28 s each on 16 vCPUs (AMD EPYC, Intel Xeon)."]}